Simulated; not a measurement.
{"formula": "Tl2TiSi3O9", "space_group": "P6_3/m", "property": "orbital make-up of the electronic states", "method": {"name": "r²SCAN, with Löwdin's projections of the states", "program": "our DFT code", "known_error": "In our tests on 61 crystals, our DFT code and VASP agreed within 0.05 eV on a centre and 1 point on a share nine times in ten, but another choice of orbitals often changes a share by 10 to 60% of itself, and typically moves a centre by 0.1 eV, or by 0.3 for an early metal's d and 0.7 for a metal's p."}, "notes": ["Our DFT code projects the states on free atoms' orbitals, made orthogonal by Löwdin's method, and our own script averages over energy, so counts and shares are approximate.", "A shell's centre is the mean energy of the middle 80% of its filled states, over all its element's atoms, and its marks are the means around their 10% and 90% points. Its count includes its share of the bonds, so a formally empty shell has one too.", "What a shell has below the lowest energy that is counted, as in the 2s bands of N, O and F, is left out, so its count can be short.", "Energies are from the valence-band top, and states are counted down to −12 eV, or −17 for Tl 6s. A shell may have gaps between its marks, so its centre is a mean and needn't be a level. Weight in a distant band can pull a mark far out, and the centre too.", "The shares of the highest filled and the lowest empty state are means over any states that are degenerate with them. Those within 0.3 eV can differ, since a flatter band nearby can outweigh that state.", "The rest of the states lies in shells that aren't named, such as most elements' outer s, or in no orbital, as between the atoms. Most metals' empty p shells aren't projected on, so their neighbours' counts and shares take in part of that weight.", "These states are calculated without spin–orbit coupling, which would split Tl 6p.", "The remaining notes are on the crystal's structure and ground state.", "In a wide-gap oxide of Ti, V, Nb, Ta, Mo or W, the gap in r²SCAN is typically 0 to 15% below the measured edge of absorption, by our tests."], "structure": {"cell": {"a": 6.872, "c": 9.964}, "sites": [["Tl", "4f", "1/3", "2/3", 0.0593], ["Ti", "2b", 0, 0, 0], ["Si", "6h", 0.379, 0.1323, 0.25], ["O", "6h", 0.4919, 0.4072, 0.25], ["O", "12i", 0.026, 0.7818, 0.6132]], "relaxed_in": "r²SCAN", "starting_structure": "a guess, made by putting other elements into another crystal's structure, and relaxing or resizing it with learned potentials"}, "values": {"filled_shells": {"Tl 6s": {"electrons_per_atom": 1.9, "centre_eV": -2.66, "lower_mark_eV": -5.1, "upper_mark_eV": -0.5}, "Tl 6p": {"electrons_per_atom": 0.5, "centre_eV": -3.07, "lower_mark_eV": -5.0, "upper_mark_eV": -1.1}, "Ti 3d": {"electrons_per_atom": 1.9, "centre_eV": -3.67, "lower_mark_eV": -5.6, "upper_mark_eV": -1.4}, "Si 3p": {"electrons_per_atom": 0.9, "centre_eV": -4.87, "lower_mark_eV": -7.2, "upper_mark_eV": -2.1}, "O 2p": {"electrons_per_atom": 5.1, "centre_eV": -2.97, "lower_mark_eV": -6.3, "upper_mark_eV": -0.8}}, "shares_within_0.3_eV_of_the_valence_band_top_percent": {"O 2p": 74, "Tl 6s": 22, "Tl 6p": 1, "Ti 3d": 1, "the rest": 1}, "shares_within_0.3_eV_of_the_conduction_band_bottom_percent": {"Ti 3d": 80, "O 2p": 10, "Tl 6p": 4, "Si 3p": 2, "the rest": 3}, "shares_of_the_highest_filled_state_percent": {"O 2p": 74, "Tl 6s": 24, "the rest": 1}, "shares_of_the_lowest_empty_state_percent": {"Ti 3d": 82, "Tl 6p": 6, "O 2p": 5, "Si 3p": 4, "the rest": 3}}, "ground_state": {"method": "r²SCAN", "program": "our DFT code", "energy_above_hull_meV_per_atom": 0, "magnetic_order": "none"}, "run_times": {"this_property": ["Our DFT code, r²SCAN single point with density of states (30 atoms, 75 k-points, 600-point k-mesh for the density of states): 42 s on 16 vCPUs (Intel Xeon)."]}}